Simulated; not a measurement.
{"formula": "PbGd2Si2S8", "space_group": "Cc", "property": "magnetic ground state among collinear orders", "method": {"name": "r²SCAN", "program": "dft", "known_error": "On compounds whose moments are Gd's in our tests, it told rightly whether a magnet has a net moment or is an antiferromagnet in 74 of 88, and gave a net moment to 14 of the 68 antiferromagnets. Its competing phases and elements may have used any of our builds. Put on one zero, their energies agreed within 0.13 meV per atom in nine of ten, but about one magnetic run in fifty ended in another state."}, "notes": ["The moments are spins alone, and a site's is that within a sphere whose radius is about 0.4 of its atom's shortest bond.", "A label such as Gd1 counts that element's sites, in the structure's order.", "The values with spin–orbit coupling rest on a further run, with no atom moved and the spins started along c. All the others leave it out.", "The gap in r²SCAN is typically 20 to 30% too narrow, by our tests.", "With spin–orbit coupling a gap in r²SCAN is usually too narrow, so it needn't be nearer the real one than the gap without."], "caution": "Some of these results are doubtful; see the notes after them.", "structure": {"cell": {"a": 15.252, "b": 9.06, "c": 10.039, "beta": 119.29}, "sites": [["Pb", "4a", 0, 0.0779, 0], ["Gd", "4a", 0.1671, 0.4393, 0.4828], ["Gd", "4a", 0.3221, 0.0988, 0.9913], ["Si", "4a", 0.0793, 0.2694, 0.7178], ["Si", "4a", 0.2546, 0.2355, 0.2619], ["S", "4a", 0.0993, 0.0597, 0.8224], ["S", "4a", 0.1091, 0.3249, 0.1767], ["S", "4a", 0.2275, 0.3508, 0.7926], ["S", "4a", 0.2583, 0.0147, 0.1969], ["S", "4a", 0.3242, 0.2402, 0.5039], ["S", "4a", 0.3264, 0.3646, 0.165], ["S", "4a", 0.498, 0.0907, 0.2854], ["S", "4a", 0.4998, 0.231, 0.9754]], "relaxed_in": "r²SCAN", "starting_structure": "a guess, made by putting other elements into another crystal's structure, and relaxing or resizing it with learned potentials"}, "values": {"magnetic_order": "antiferromagnetic", "kind_of_order_is_decided_in_this_method": false, "net_moment_μB_per_formula_unit": 0.0, "site_moments_μB": {"Gd1": [6.97, -6.97], "Gd2": [6.98, -6.98]}, "with_spin_orbit": {"sizes_of_spin_moments_μB": {"Gd": 6.95}}, "without_it_on_the_same_k_points": {"sizes_of_spin_moments_μB": {"Gd": 6.98}}, "list_of_orders": [{"order": "spins opposed in none of the Gd1–Gd2 pairs at 4.79 Å, none of the Gd1–Gd1 pairs at 5.14 Å, all of the Gd1–Gd2 pairs at 5.32 Å, none of the Gd2–Gd2 pairs at 5.33 Å, all of the Gd1–Gd2 pairs at 5.36 Å, none at 5.40 Å and none at 5.42 Å", "energy_meV_per_magnetic_atom": -0.4}, {"order": "the ground state's order (spins opposed in none of the Gd1–Gd2 pairs at 4.79 Å, all of the Gd1–Gd1 pairs at 5.14 Å, none of the Gd1–Gd2 pairs at 5.32 Å, all of the Gd2–Gd2 pairs at 5.33 Å, all of the Gd1–Gd2 pairs at 5.36 Å, none at 5.40 Å and all at 5.42 Å)", "energy_meV_per_magnetic_atom": -0.3}, {"order": "spins opposed in half of the Gd1–Gd2 pairs at 4.79 Å, none of the Gd1–Gd1 pairs at 5.14 Å, half of the Gd1–Gd2 pairs at 5.32 Å, all of the Gd2–Gd2 pairs at 5.33 Å, half of the Gd1–Gd2 pairs at 5.36 Å, half at 5.40 Å and half at 5.42 Å", "energy_meV_per_magnetic_atom": -0.1}, {"order": "parallel spins", "energy_meV_per_magnetic_atom": 0}]}, "ground_state": {"method": "r²SCAN", "program": "dft", "energy_above_hull_meV_per_atom": 0}, "notes_on_the_results": {"notes": ["By their coarse meshes of k-points, the list's energies can be several meV off.", "The lowest orders that were compared lie within 1 meV per magnetic atom of each other, so in this method the crystal would order only below about 10 K, if at all, unless other pairs of spins couple more strongly.", "The magnetic order is undecided, since the lowest states are too close to rank with confidence. One of them has a net moment of 7.0 μB per formula unit, and the values are for another. Spins are parallel out to 4.79 Å, and opposed in all of the Gd1–Gd1 pairs at 5.14 Å and in none of the Gd1–Gd2 pairs at 5.32 Å. The spins form alternating (001) layers, 4.4 Å apart. The pairs that S bridges at over 140° are Gd–S–Gd at 5.33 Å (144°) and 5.36 Å (147°), all opposed.", "This is the lowest state found from 11 collinear starts. The list's distances and energies, per Gd, are from rougher runs with fewer k-points, on the structure relaxed from parallel spins. With the full k-points, and relaxed only where that promised a gain, this state lies 0.2 meV per Gd below parallel spins. Relaxing this order promised next to no gain, so its structure is the one to which the parallel start relaxed. The order that is lowest in the list has no final run to set against this one, so the pattern of the opposed spins is in doubt. The list leaves out further states, from −0.1 up."]}}